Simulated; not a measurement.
{"capacitor": "A film of wurtzite Al₀.₆₇Sc₀.₃₃N (0001), 8 cation planes thick, at the polar bulk's lattice, between Ir(111) electrodes", "model": "It's a periodic stack at 0 K, which starts as one domain with abrupt, coherent interfaces, though the search may move their outermost anions. One slab of the electrode joins the film's top to the next image's bottom, which shorts the capacitor. The cell's area is 27.6 Å², each plane has 3 of the film's cations, and the electrodes are strained onto it. The alloy is one ordered arrangement, with the same composition in every layer, and its rarer cations in zigzag chains of neighbours across the film, so its gap can differ from a random alloy's. Unless a change is named, the film starts stoichiometric, in whole bilayers. Polarisation is counted from the flat, layered form's, so it points to the metal-polar face.", "method": "Plane-wave PAW DFT in VASP 6.6.1 at 520 eV, with 6 irreducible k-points, Gaussian smearing of 0.15 eV and no spin. For each face the learned potential PET-MAD proposed structures, from a basin-hopping search of the registry and the outermost atoms' places, at one orientation of the electrode. Where it found several low ones, they were ranked by three DFT steps each, in a film of 6 cation planes whose middle was held as in the bulk. The whole stack's atoms and its third cell vector were then relaxed in r²SCAN+rVV10, with PET-MAD proposing the steps. Every other method is a single point on that structure. A barrier is the distance from the Fermi level to the film's band edge, extrapolated to its outermost cations along the straight line of the electrostatic potential at its middle's atoms, whose slope is the field. In a polar (001) fluorite that line is fitted with a tail from each face, which falls to 31% a plane, so its field is the one that the middle would have without the faces' distortions. r²SCAN+rVV10's edges are those of a crystal that repeats the film's middle, on a Γ-centred mesh and without spin–orbit coupling. Each other method's edges are those, moved by its difference from r²SCAN+rVV10 in the bulk. r²SCAN+rVV10, PBEsol, LDA and RPBE, whose gaps are too small, are each self-consistent in the whole stack, as is TASK, whose gap is wider. The values with HSE06's edges keep r²SCAN+rVV10's potential and Fermi level in the stack. Here HSE06 is also self-consistent in the whole stack, electrode included, on a coarser mesh of 2 irreducible k-points. Its difference from r²SCAN+rVV10 on that mesh is added to r²SCAN+rVV10's values on the usual one. A hybrid isn't reliable in metals, so neither HSE06 value is a reference for the other.", "known_errors": "These ideal interfaces miss our marks against measured ones, which are rough, oxidised and full of defects. Our 52 barriers with HSE06's edges are a mean of 0.6 eV (28%) off, counting three that we couldn't calculate as wholly wrong, and their changes between electrodes 0.47 eV (94%), with 71% of signs right. In GaN the Fermi level always came out too near the valence band, by up to 1.2 eV. In our own tests, HSE06 in the whole stack differed from its edges alone by a mean of 0.15 eV, and by up to 0.7 (25%). An electrode twice as thick moved two stacks' barriers by up to 0.07 eV (3%), and Quantum ESPRESSO matched VASP's PBEsol barriers to a mean of 0.01 eV (under 1%). Faces of nearly the same energy can have very different barriers, and the search can miss a lower one. Between HfO₂, Hf₀.₅Zr₀.₅O₂ and ZrO₂ on one electrode, beyond the usual shift between those films, 30% of the barriers differed by over 0.25 eV (14% of their mean), and the worst by 2.5 eV, which can reverse the change on switching. So such a difference may come from the face that was found, and not from the film or electrode.", "the_film's_bulk": {"lattice": "stress-free", "atoms_in_its_cell": 12, "that_cell's_r²SCAN+rVV10_edges_A": [5.636, 5.657, 4.96], "angles_deg": [90.0, 90.0, 119.9], "gaps_eV": {"r²SCAN+rVV10": 3.28, "PBEsol": 2.8, "LDA": 2.75, "RPBE": 2.94, "TASK": 3.93, "HSE06": 4.2}, "the_polar_phase's_r²SCAN+rVV10_polarisation_across_the_film_uC_per_cm2": 106.3, "its_PBEsol_optical_permittivity": 5.7}, "the_electrodes": {"crystal": "fcc Ir", "face": "Ir(111)", "r²SCAN+rVV10_bulk_a_b_c_A": [3.847, 3.847, 3.847], "principal_strains_to_fit_the_film_percent": [4.1, 3.6], "atomic_planes": 5, "atoms_in_its_first_plane": {"Ir": 4}}, "outcome_polarised_upwards": "It stays polar, with 102% of the bulk's polarisation across its middle.", "barriers_at_the_bottom_and_top_eV": {"HSE06's edges on r²SCAN+rVV10's line-up": {"for_electrons": [1.91, 2.35], "for_holes": [2.32, 1.89]}, "r²SCAN+rVV10": {"for_electrons": [1.57, 2.01], "for_holes": [1.75, 1.31]}, "PBEsol": {"for_electrons": [1.27, 1.69], "for_holes": [1.57, 1.15]}, "LDA": {"for_electrons": [1.24, 1.63], "for_holes": [1.55, 1.15]}, "RPBE": {"for_electrons": [1.37, 1.79], "for_holes": [1.61, 1.18]}, "TASK": {"for_electrons": [2.01, 2.47], "for_holes": [1.96, 1.5]}, "HSE06 in the whole stack": {"for_electrons": [2.17, 2.55], "for_holes": [2.06, 1.69]}}, "barriers_on_the_coarser_mesh_eV": {"r²SCAN+rVV10": {"for_electrons": [1.58, 2.06], "for_holes": [1.74, 1.26]}, "HSE06": {"for_electrons": [2.18, 2.6], "for_holes": [2.05, 1.63]}}, "run_times": ["r²SCAN+rVV10 relaxation of the film's bulk crystal in VASP (12 atoms): 1,844 s on 32 vCPUs (AMD EPYC).", "r²SCAN+rVV10, PBEsol, LDA, RPBE, TASK band edges of the film's bulk crystal in VASP (12 atoms): 82 s on 32 vCPUs (Intel Xeon).", "HSE06 band edges of the film's bulk crystal in VASP (12 atoms): 927 s on 32 vCPUs (AMD EPYC).", "r²SCAN+rVV10 Berry phases and PBEsol optical permittivity of the film's bulk crystal in VASP (12 atoms): 672 s on 32 vCPUs (AMD EPYC).", "r²SCAN+rVV10 relaxation of an electrode's bulk crystal in VASP (4 atoms): 359 s on 16 vCPUs (AMD EPYC).", "search for an interface's structure with the learned potential PET-MAD, 2 runs (44 atoms): 215 to 246 s each on 32 vCPUs (AMD EPYC).", "first relaxation of a capacitor with the learned potential PET-MAD, 8 runs (56 to 68 atoms): 11 to 42 s each on 8 vCPUs (AMD EPYC, Intel Xeon).", "r²SCAN+rVV10 relaxation of a capacitor in VASP, with steps from PET-MAD, 8 runs (56 to 68 atoms): 566 to 1,901 s each on 32 vCPUs (AMD EPYC, Intel Xeon).", "r²SCAN+rVV10 single point of a capacitor in VASP, with Bader charges by critic2 (68 atoms): 469 s on 32 vCPUs (AMD EPYC).", "PBEsol, LDA, RPBE single points of a capacitor in VASP (68 atoms): 487 s on 32 vCPUs (AMD EPYC).", "PBEsol single point of a capacitor in VASP (68 atoms): 371 s on 32 vCPUs (AMD EPYC).", "r²SCAN+rVV10 single point of a capacitor with spin in VASP (68 atoms): 1,122 s on 32 vCPUs (Intel Xeon).", "TASK single point of a capacitor in VASP (68 atoms): 492 s on 32 vCPUs (Intel Xeon).", "r²SCAN+rVV10 band edges and Berry phase of a crystal that repeats the film's middle in VASP (12 atoms): 836 s on 32 vCPUs (AMD EPYC).", "r²SCAN+rVV10, HSE06 single points of a capacitor in VASP (68 atoms): 9,386 s on 32 vCPUs (AMD EPYC)."]}